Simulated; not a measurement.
{"property": "cleavage with guests", "host": "Fe", "host_structure": "bcc", "plane": "(1 1 0)", "guest": "Ni on Fe sites", "coverage": "4.55 per nm², which is 1 in 4 of the plane's own cells", "series": ["The cleavage of bcc Fe on (1 1 0), with guests on Fe sites, 1 in 4 cells", "The cleavage of bcc Fe on (1 1 0), with Ni on Fe sites"], "definition": "The guests lie in an ordered sheet at the cut. The work of separation is the energy to part the crystal at a cut, per unit area, and so is the sum of the two new faces' energies. The rigid one moves the two sides apart with no atom relaxed, and the traction is its slope with the opening. The relaxed work's change for each guest is the guest's energy on the new face less that in the crystal, which is the segregation energy in Rice and Wang's theory of embrittlement. A negative one weakens the crystal. The number of guests is fixed, as in a fast fracture, and every cell is neutral. The relaxed work takes them from their lowest form in the crystal to their lowest on a face, and the rigid one parts the crystal as it has relaxed around them. The rigid values are those of one cut. The cut one layer further along, or one that leaves the guests on the other half, can be weaker. Other defects of the same atoms in the crystal, such as an interstitial guest beside a vacancy, weren't searched, and may be lower. The z axis is the plane's normal, so a slab's upper face is (1 1 0).", "method": "PBEsol in VASP 6.6.1 (a patched build), on 28 sites that are 13.8 Å thick, in a cell of 4.83 × 4.83 Å at 109°, with about 12.5 Å of vacuum once they're apart. The learned potential PET-OMat ranked the plane's cuts, of which PBEsol's lowest was taken, and searched the clean faces for a reconstruction in this cell. It then relaxed the guest from the faces' outermost Fe sites, and from each sort of Fe site in the crystal, in 22 relaxations. PBEsol relaxed the lowest forms, and every value and structure here is DFT's. In the crystal the plane's lattice and the cell's lean were held, and its height relaxed on the coarser mesh, so the traction at no opening isn't quite zero. The guest started from 0.6 μB, which VASP spreads over all its valence electrons, so that its d shell gets under half. Proposed forms in which a layer peels off, or a whole dense plane of a clean face slides onto other sites, were left out, since in a metastable crystal they begin another phase. The slab's middle, with 4 of its atoms, was held as in the crystal. The rest was relaxed on 32 k-points, and the energy is on 100 k-points, with Methfessel–Paxton smearing of 0.16 eV and, where its faces differ, a dipole correction. A relaxation had that only if the slab has a gap and its two vacuum levels differ by over 1 eV. The closed cell has the same points in the plane, and its cut was opened by lengthening its third vector, with fewer points along that as it opens, which can move the curve's tail by up to 3% of the work. All values are from plane waves to 600 eV and the PAW datasets Fe_sv_GW and Ni_sv_GW. Stresses were corrected for the basis's Pulay stress. The runs had collinear spin, from a ferromagnetic start. r²SCAN, RPBE and r²SCAN+rVV10 repeated the key energies, and the traction at PBEsol's peak, as single points on its structures, strained to their own lattices, but for r²SCAN+rVV10, which is on r²SCAN's. The other functionals had the starting moments of PBEsol's magnetic states, and tried no others. Bader's charges are from critic2. Neighbours are listed out to 2.95 Å, or to 1.22 times the nearest one's distance if that is more, and gaps are those on the k-mesh. There is no spin–orbit coupling, zero-point motion or temperature.", "known_errors": "On the cases calculated so far, the main method missed its check against published measurements, most of them taken from abstracts or at second hand: against solutes' measured enthalpies of segregation to elements' surfaces, the sign was right in 63 of 69. The size was off by 85% (0.33 eV) at the median of 30, and typically 1.7 times the measured one, and the order was right in 87% of the pairs whose measurements differ by over 30%. In a few tests, a finer k-mesh, a thicker slab or single points in a second code, our DFT code, moved a guest's change in the relaxed work by about 0.01 eV, or under 1% of its cell's work. A harder search of 9 random cases moved none by over 0.01 eV. Those forms are included, but a face, or a guest on a site, may have a lower one too. The changes in the rigid work and the traction depend far more on the guest's form, and on how it lies to the cut: with N in AlN, two equally low forms give the first as 0.0 and −1.0 eV. r²SCAN overstates ferromagnetic metals' moments, so PBEsol is the main method here.", "change_in_the_relaxed_work_eV_per_guest": {"PBEsol": -0.59, "r2SCAN": -0.23, "RPBE": -0.38, "r2SCAN+rVV10": -0.25}, "agreement_on_that_change": "The methods agree on the sign. They span 0.36 eV, or 99% of their mean size.", "change_in_the_relaxed_work_percent": {"PBEsol": -7.3, "r2SCAN": -3.2, "RPBE": -6.0, "r2SCAN+rVV10": -3.0}, "change_in_the_rigid_work_eV_per_guest": {"PBEsol": -0.55, "r2SCAN": -0.16, "RPBE": -0.35, "r2SCAN+rVV10": -0.17}, "change_in_the_peak_traction_percent": {"PBEsol": -7.7, "r2SCAN": -0.5, "RPBE": -3.6, "r2SCAN+rVV10": -0.5}, "agreement_on_the_traction's_change": "A method is within 1.5 percentage points of zero, so the sign is unsure. The methods span 7.2 percentage points, or 234% of their mean size.", "relaxed_work_of_separation_J_per_m2": {"with_guests": {"PBEsol": 5.46, "r2SCAN": 4.93, "RPBE": 4.16, "r2SCAN+rVV10": 5.54}, "clean": {"PBEsol": 5.89, "r2SCAN": 5.09, "RPBE": 4.42, "r2SCAN+rVV10": 5.71}}, "peak_traction_GPa": {"with_guests": {"PBEsol": 37.3, "r2SCAN": 32.9, "RPBE": 29.1, "r2SCAN+rVV10": 34.8}, "clean": {"PBEsol": 40.4, "r2SCAN": 33.1, "RPBE": 30.2, "r2SCAN+rVV10": 34.9}}, "cut": {"bonds_broken_in_the_cell": "8 Fe–Fe of 2.41 Å, 8 Fe–Fe of 2.79 Å", "outermost_atoms": "4 Fe on both faces", "gap_between_its_atomic_planes_ang": 1.97}, "perfect_crystal_PBEsol": {"space_group": "Im-3m (229)", "conventional_cell_to_which_the_indices_refer": {"a_ang": 2.788}, "atoms": [{"element": "Fe", "neighbours_ang": "8 Fe at 2.415, 6 Fe at 2.788", "bader_charge_e": 0.0, "moment_muB": 2.11}]}, "guest_in_the_crystal_PBEsol": {"distance_from_the_cut's_middle_ang": 0.99, "neighbours_ang": "4 Fe at 2.415, 4 Fe at 2.438, 6 Fe at 2.789", "bader_charge_e": -0.3, "moment_muB": 0.93, "expansion_along_the_normal_ang": 0.04, "starts_on_the_coarser_mesh": [{"start": "one of the search's, from 0.6 μB on the guest", "ended": "as the one given"}], "structure": {"cell_ang": [[4.829, 0.0, 0.0], [-1.61, 4.553, 0.0], [-0.805, -1.138, 13.841]], "atoms_ang": ["Fe 0.811 1.147 1.004", "Fe 1.610 2.277 2.985", "Fe 2.415 3.416 4.947", "Fe 3.219 4.552 6.917", "Fe 4.024 5.691 8.879", "Fe 4.823 6.820 10.860", "Fe -0.004 3.418 0.990", "Fe 0.805 4.553 2.970", "Fe 1.610 5.691 4.949", "Fe 2.414 6.829 6.915", "Fe 3.219 7.967 8.894", "Fe 4.028 9.103 10.874", "Fe 4.829 10.244 12.852", "Fe 3.224 1.135 0.990", "Fe 4.025 2.277 2.970", "Fe 4.829 3.415 4.949", "Fe 5.634 4.553 6.915", "Fe 6.438 5.691 8.894", "Fe 7.239 6.832 10.874", "Fe 8.048 7.967 12.852", "Fe 2.408 3.406 1.004", "Fe 3.219 4.553 2.975", "Fe 4.024 5.690 4.947", "Fe 4.830 6.830 6.917", "Fe 5.634 7.967 8.889", "Fe 6.445 9.114 10.860", "Fe 7.244 10.244 12.852", "Ni 5.634 7.967 12.852"]}}, "guest_on_a_face_PBEsol": {"face": "upper", "height_over_the_host's_outermost_atom_ang": -0.12, "neighbours_ang": "2 Fe at 2.360, 4 Fe at 2.417, 2 Fe at 2.724, 2 Fe at 2.789", "bader_charge_e": -0.36, "moment_muB": 0.84, "work_function_eV": {"upper_face": 4.92, "lower_face": 4.96}, "moment_muB_per_cell": 61.16, "starts_on_the_coarser_mesh": [{"start": "one of the search's, from 0.6 μB on the guest", "ended": "as the one given"}], "structure": {"cell_ang": [[4.829, 0.0, 0.0], [-1.61, 4.553, 0.0], [0.0, 0.0, 24.3]], "atoms_ang": ["Fe 0.805 1.138 6.280", "Fe 1.610 2.276 8.238", "Fe 2.414 3.414 10.206", "Fe 3.219 4.552 12.164", "Fe 4.024 5.691 14.116", "Fe 4.820 6.816 16.104", "Fe 0.000 3.414 6.279", "Fe 0.805 4.552 8.236", "Fe 1.610 5.691 10.210", "Fe 2.414 6.829 12.164", "Fe 3.219 7.967 14.133", "Fe 4.025 9.104 16.115", "Fe 4.829 10.243 18.113", "Fe 3.219 1.138 6.279", "Fe 4.024 2.276 8.236", "Fe 4.829 3.414 10.210", "Fe 5.634 4.552 12.164", "Fe 6.439 5.691 14.133", "Fe 7.242 6.830 16.115", "Fe 8.048 7.967 18.113", "Fe 2.414 3.414 6.279", "Fe 3.219 4.553 8.238", "Fe 4.024 5.691 10.206", "Fe 4.829 6.829 12.164", "Fe 5.634 7.967 14.128", "Fe 6.448 9.118 16.104", "Fe 7.243 10.243 18.057", "Ni 5.634 7.967 17.997"]}}, "clean_slab_PBEsol": {"work_function_eV": 4.96, "moment_muB_per_cell": 61.67, "largest_move_from_the_crystal's_sites_ang": 0.02}, "rigid_opening_with_guests_PBEsol": {"columns": ["opening_ang", "energy_J_per_m2", "traction_GPa", "largest_moment_muB"], "rows": ["0 | 0.0 | 0.19 | 2.39", "0.25 | 0.411 | 28.2 | 2.56", "0.45 | 1.072 | 36.3 | 2.63", "0.56 | 1.479 | 37.3 | 2.66", "0.65 | 1.815 | 36.9 | 2.67", "0.9 | 2.695 | 32.3 | 2.7", "1.4 | 4.002 | 19.9 | 2.72", "2.2 | 5.015 | 7.03 | 2.72", "apart | 5.492 | – | 2.7"]}, "rigid_opening_clean_PBEsol": {"columns": ["opening_ang", "energy_J_per_m2", "traction_GPa", "largest_moment_muB"], "rows": ["0 | 0.0 | 0.29 | 2.11", "0.25 | 0.443 | 30.4 | 2.24", "0.45 | 1.163 | 39.3 | 2.31", "0.56 | 1.605 | 40.4 | 2.34", "0.65 | 1.967 | 39.9 | 2.36", "0.9 | 2.915 | 34.7 | 2.41", "1.4 | 4.304 | 20.9 | 2.45", "2.2 | 5.369 | 7.44 | 2.46", "apart | 5.894 | – | 2.43"]}, "run_times": ["PBEsol relaxation of the crystal, in VASP (1 atoms): 169 s on 16 vCPUs (AMD EPYC).", "a search of cuts and their faces on the learned potential PET-OMat (7 atoms): 67 s on 16 vCPUs (AMD EPYC).", "PBEsol relaxation of a slab, in VASP (7 atoms): 270 s on 16 vCPUs (AMD EPYC).", "PBEsol relaxation of a slab, from a shake, in VASP (7 atoms): 557 s on 16 vCPUs (AMD EPYC).", "a search of faces in a wider cell on the learned potential PET-OMat (28 atoms): 233 s on 16 vCPUs (AMD EPYC).", "PBEsol relaxation of a slab, in VASP, 2 runs (28 atoms): 2,000 to 3,412 s each on 32 vCPUs (AMD EPYC, Intel Xeon).", "PBEsol relaxation of a slab, from a shake, in VASP (28 atoms): 5,585 s on 32 vCPUs (AMD EPYC).", "a search of a guest's sites on the learned potential PET-OMat (28 atoms): 51 s on 16 vCPUs (AMD EPYC).", "PBEsol single point of the closed cell, in VASP, 3 runs (28 atoms): 568 to 4,678 s each on 32 vCPUs (AMD EPYC, Intel Xeon).", "PBEsol single point of a slab, in VASP, 4 runs (28 atoms): 3,114 to 5,867 s each on 32 vCPUs (AMD EPYC).", "PBEsol single point of a partly opened cut, in VASP, 14 runs (28 atoms): 2,906 to 9,116 s each on 32 vCPUs (AMD EPYC).", "r²SCAN relaxation of the crystal, in VASP (1 atoms): 167 s on 16 vCPUs (AMD EPYC).", "r²SCAN single point of the closed cell, in VASP, 2 runs (28 atoms): 5,014 to 6,540 s each on 32 vCPUs (AMD EPYC, Intel Xeon).", "r²SCAN single point of a slab, in VASP, 4 runs (28 atoms): 3,963 to 6,647 s each on 32 vCPUs (AMD EPYC).", "r²SCAN single point of a partly opened cut, in VASP, 2 runs (28 atoms): 6,422 to 6,795 s each on 32 vCPUs (AMD EPYC, Intel Xeon).", "RPBE relaxation of the crystal, in VASP (1 atoms): 84 s on 16 vCPUs (AMD EPYC).", "RPBE single point of the closed cell, in VASP, 2 runs (28 atoms): 3,640 to 4,162 s each on 32 vCPUs (AMD EPYC).", "RPBE single point of a slab, in VASP, 4 runs (28 atoms): 3,108 to 7,504 s each on 32 vCPUs (AMD EPYC).", "RPBE single point of a partly opened cut, in VASP, 2 runs (28 atoms): 5,280 to 5,960 s each on 32 vCPUs (AMD EPYC).", "r²SCAN+rVV10 single point of the closed cell, in VASP, 2 runs (28 atoms): 4,925 to 7,614 s each on 32 vCPUs (AMD EPYC, Intel Xeon).", "r²SCAN+rVV10 single point of a slab, in VASP, 4 runs (28 atoms): 5,366 to 11,103 s each on 32 vCPUs (AMD EPYC, Intel Xeon).", "r²SCAN+rVV10 single point of a partly opened cut, in VASP, 2 runs (28 atoms): 8,282 to 8,504 s each on 32 vCPUs (AMD EPYC).", "PBEsol relaxation of the crystal with its guest, in VASP (28 atoms): 1,279 s on 32 vCPUs (AMD EPYC)."]}